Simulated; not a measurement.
{"material": "R-3m Ba₂NF(0001) on P4/nmm LaOF(101)", "family": "junctions of semiconductors and insulators", "design": {"substrate": "LaOF", "film": "Ba2NF", "fit": 1}, "method": "One abrupt interface between two stoichiometric slabs in vacuum, at 0 K, with the film strained to the substrate. Indices are on the axes of each space group's standard setting. Each crystal was relaxed beforehand in r²SCAN+rVV10 in VASP. The learned potential PET-MAD ranked its faces and endings, and with D3 chose the arrangement, and but for magnetic metals and some other magnets set the film's thinning and inner displacements and each slab's far face, which DFT holds as they are. r²SCAN+rVV10 in our DFT code (PAW, 480 eV, dipole correction) relaxed up to 6 Å on each side of the interface, and the same atoms of each slab alone, for up to three pairs of endings. The values are those of the pair with the highest work of separation less the cost of its two cuts, which is the potential's less what the bare slabs gain in DFT. Band edges are those of the unstrained bulk crystals in HSE06, plus any spin–orbit shift from r²SCAN in VASP, lined up by the atoms' potentials in each slab's middle, and followed to the interface along any field there.", "check_against_measurements": {"summary": "The valence offsets were compared with published measurements on 103 pairs, whatever face was measured, and the conduction offsets on 40, many of them derived from measured gaps. They were 0.91 and 0.93 eV off (root mean square). Half of the valence offsets were within 0.38 eV, but 19 missed by over 1 eV, and the worst by 3.9 eV. Sorted afterwards, those with a face that is said to be made neutral by a partly filled plane, or with a warning of a field, did no better than predicting no change, and those with a gap of over 6 eV were about 1.2 eV off. The work and the dipole are unchecked. About a fifth of the library was added after this comparison: most of its magnets, ordered alloys and semimetals, every crystal of over 24 atoms, and those with Pr, Nd or a noble gas.", "properties": {"valence offset": {"bar": "missed, with a mean error in a change of 0.92 eV, against a bar of 0.35 and 1.76 for predicting no change", "least_change_taken_as_resolved": "0.95 eV"}, "conduction offset": {"bar": "missed, with a mean error in a change of 0.70 eV, against a bar of 0.35 and 1.42 for predicting no change", "least_change_taken_as_resolved": "0.95 eV"}}}, "known_limit": "Our DFT code often warns that a k-mesh, which is shifted off Γ, lacks the crystal's symmetry. For 107 bulk crystals with that warning, the HSE06 gaps were within 0.1 eV of VASP's. Its effect on the slabs is untested.", "warnings": ["Nothing tests how far the two crystals would react in time, or whether this interface could be grown. Other faces, endings or oxygen contents can give very different values."], "caution": "Some of these results are doubtful; see the notes after them.", "substrate": {"formula": "LaOF", "space_group": "P4/nmm", "lattice_lengths_A": [4.059, 4.059, 5.797], "face": "(101)", "cells_in_the_ending": 1, "outer_planes_before_relaxing": "OF, La₂ at 0.8 Å, OF at 1.7 Å", "on_the_relaxed_bare_face": "each element's outermost atom lies at a depth of 0.0 Å for O, 0.0 Å for F and 0.7 Å for La", "hse06_gap_eV": 6.39, "r2scan_rvv10_gap_without_spin_orbit_coupling_eV": 5.02, "spin_orbit_coupling_included": true, "bare_ionisation_energy_eV": 6.68, "bare_electron_affinity_eV": 0.29}, "film": {"formula": "Ba2NF", "space_group": "R-3m", "lattice_lengths_A": [3.977, 3.977, 19.709], "face": "(0001)", "cells_in_the_ending": 2, "outer_planes_before_relaxing": "F, Ba₂ at 1.8 Å", "on_the_relaxed_bare_face": "each element's outermost atom lies at a depth of 0.0 Å for F, 1.2 Å for Ba and 2.7 Å for N", "note": "The lattice lengths are the unstrained crystal's, and the bare levels the strained film's.", "hse06_gap_eV": 1.84, "r2scan_rvv10_gap_without_spin_orbit_coupling_eV": 1.1, "spin_orbit_coupling_included": true, "bare_ionisation_energy_eV": 3.26, "bare_electron_affinity_eV": 1.42}, "fit": "2 cells of Ba₂NF(0001) on 1 of LaOF(101), with [11-20] along [010], in 28.7 Å² and 68 atoms; the film is strained by +2.7% and +2.1% in the plane and −2.7% along its normal", "values": {"valence_offset_eV": 3.35, "conduction_offset_eV": -1.2, "work_of_separation_J_per_m2": 0.89, "shortest_distance_across_A": 2.37, "interface_dipole_eV": -0.07, "alignment": "straddling (type I), with the lower conduction edge in Ba₂NF and the higher valence edge in Ba₂NF"}, "standard_errors": {}, "definitions": {"valence_offset_eV": "The film's valence edge less the substrate's.", "conduction_offset_eV": "The film's conduction edge less the substrate's.", "work_of_separation_J_per_m2": "The energy to part the interface into two relaxed slabs, with the film still strained.", "shortest_distance_across_A": "The shortest distance between an atom of the substrate and one of the film.", "interface_dipole_eV": "How far joining raises the film's levels against the substrate's, from where a common vacuum level puts them."}, "search": ["the learned potential PET-MAD, with D3's dispersion, relaxed 32 placings, and has a work of separation of 0.98 J/m² for this one", "LaOF ends, before relaxing and in one cell of its face, in OF, La₂ at 0.8 Å, OF at 1.7 Å", "Ba₂NF(0001) is made neutral by a partly filled outer plane, and ends, before relaxing and in 2 cells of its face, in F, Ba₂ at 1.8 Å"], "other_endings": [], "bonding": "shortest distance across 2.37 Å (F–La, the film's atom first); contacts within 1.17 times their covalent radii and 0.7 Å of both atoms' shortest: F–La 3.5 per nm² at 2.37 Å, Ba–O 3.5 per nm² at 2.91 Å, Ba–F 3.5 per nm² at 2.93 Å", "structure": {"cell_A": [[4.059, 0.0, 0.0], [0.0, 7.077, 0.0], [0.0, 0.0, 60.48]], "symbols": "O F La La O F O F La La O F O F La La O F O F La La O F O F La La O F O F La La O F F Ba Ba N N Ba Ba F F Ba Ba N N Ba Ba F F Ba Ba N N Ba Ba F F Ba Ba N N Ba Ba F", "substrate_atoms": 36, "positions_from_the_learned_potential_A": [[2.03, 1.32, 7.79], [0.0, 4.91, 7.8], [0.0, 0.35, 8.47], [2.03, 3.52, 8.68], [0.0, 2.5, 9.43], [2.03, 6.05, 9.46], [2.03, 3.67, 11.05], [0.0, 0.15, 11.03], [4.06, 2.65, 11.78], [2.03, 5.86, 12.0], [0.0, 4.84, 12.73], [2.03, 1.3, 12.73], [2.03, 6.01, 14.39], [0.0, 2.47, 14.39], [0.0, 4.98, 15.11], [2.03, 1.12, 15.33], [0.0, 0.09, 16.05], [2.03, 3.63, 16.05], [2.03, 1.26, 17.72], [0.0, 4.8, 17.72], [0.0, 0.23, 18.44], [2.03, 3.45, 18.66], [0.0, 2.42, 19.38], [2.03, 5.96, 19.38], [2.03, 3.58, 21.04], [0.0, 0.05, 21.04], [0.0, 2.55, 21.75], [2.03, 5.78, 21.95], [4.06, 4.75, 22.7], [2.03, 1.22, 22.75], [2.03, 5.94, 24.34], [4.06, 2.36, 24.43], [4.05, 4.89, 25.03], [2.02, 0.98, 25.36], [4.06, 7.0, 26.1], [2.03, 3.69, 26.17], [0.01, 0.11, 52.69], [0.0, 4.93, 51.37], [2.03, 1.21, 51.5], [2.04, 6.04, 50.01], [0.01, 2.51, 49.79], [2.03, 3.64, 48.44], [0.0, 0.2, 48.46], [2.03, 1.32, 46.59], [0.0, 4.86, 46.59], [2.03, 6.04, 44.87], [0.0, 2.5, 44.87], [0.01, 0.14, 43.4], [2.04, 3.68, 43.4], [0.0, 4.86, 41.93], [2.03, 1.32, 41.93], [0.0, 2.5, 40.2], [2.03, 6.04, 40.2], [0.0, 0.14, 38.48], [2.03, 3.68, 38.48], [2.04, 1.32, 37.0], [0.01, 4.86, 37.0], [2.03, 6.04, 35.54], [0.0, 2.5, 35.54], [2.03, 3.68, 33.81], [0.0, 0.14, 33.81], [2.04, 1.27, 31.91], [0.0, 4.86, 31.97], [4.05, 2.52, 30.4], [2.03, 6.02, 30.61], [4.06, 0.14, 28.94], [2.03, 3.63, 29.02], [2.03, 1.32, 27.72]], "relaxed_positions_A": [[2.03, 1.32, 7.79], [0.0, 4.91, 7.8], [0.0, 0.35, 8.47], [2.03, 3.52, 8.68], [0.0, 2.5, 9.43], [2.03, 6.05, 9.46], [2.03, 3.67, 11.05], [0.0, 0.15, 11.03], [4.06, 2.65, 11.78], [2.03, 5.86, 12.0], [0.0, 4.84, 12.73], [2.03, 1.3, 12.73], [2.03, 6.01, 14.39], [0.0, 2.47, 14.39], [0.0, 4.98, 15.11], [2.03, 1.12, 15.33], [0.0, 0.09, 16.05], [2.03, 3.63, 16.05], [2.03, 1.26, 17.72], [0.0, 4.8, 17.72], [0.0, 0.23, 18.44], [2.03, 3.45, 18.66], [0.0, 2.42, 19.38], [2.03, 5.96, 19.38], [2.03, 3.58, 21.04], [0.0, 0.05, 21.04], [0.0, 2.55, 21.77], [2.03, 5.79, 21.98], [4.06, 4.75, 22.7], [2.03, 1.22, 22.73], [2.03, 5.94, 24.33], [4.06, 2.35, 24.41], [4.06, 4.89, 25.06], [2.03, 0.98, 25.37], [4.06, 7.0, 26.07], [2.03, 3.66, 26.11], [0.01, 0.12, 52.6], [0.0, 4.94, 51.27], [2.03, 1.22, 51.4], [2.03, 6.05, 49.91], [0.0, 2.51, 49.69], [2.03, 3.65, 48.34], [-0.0, 0.2, 48.37], [2.03, 1.33, 46.5], [0.0, 4.87, 46.5], [2.03, 6.05, 44.78], [-0.0, 2.51, 44.78], [0.0, 0.15, 43.3], [2.03, 3.69, 43.3], [-0.0, 4.87, 41.83], [2.03, 1.33, 41.83], [0.0, 2.51, 40.1], [2.03, 6.05, 40.1], [-0.0, 0.15, 38.38], [2.03, 3.69, 38.38], [2.03, 1.33, 36.91], [0.0, 4.87, 36.91], [2.03, 6.05, 35.44], [-0.0, 2.51, 35.44], [2.03, 3.69, 33.71], [0.0, 0.15, 33.71], [2.03, 1.28, 31.94], [0.0, 4.88, 31.99], [4.06, 2.52, 30.4], [2.03, 6.05, 30.6], [4.06, 0.15, 28.97], [2.03, 3.64, 29.04], [2.03, 1.34, 27.71]], "largest_force_eV_per_A": 0.047}, "notes_on_the_results": {"warnings": ["The slab of Ba₂NF carries a field, by which its levels are put 0.12 eV higher at the interface than in its middle. The values are less sure for that.", "Ba₂NF's bare levels, and so the dipole, are those of its partly filled plane, and may be far from a real surface's. So may the line-up, where the crystals hardly bond."]}, "run_times": ["structure search with the learned potential PET-MAD and D3 (68 atoms): 164 s on 16 vCPUs (AMD EPYC).", "r²SCAN+rVV10 potentials and edges of a bulk crystal in our DFT code, 2 runs (4 to 6 atoms): 4 to 5 s each on 16 vCPUs (AMD EPYC).", "HSE06 band edges of a bulk crystal in our DFT code, 2 runs (4 to 6 atoms): 5 to 8 s each on 16 vCPUs (AMD EPYC).", "r²SCAN+rVV10 relaxation of a slab in our DFT code, 3 runs (32 to 68 atoms): 40 to 176 s each on 16 vCPUs (Intel Xeon).", "r²SCAN+rVV10 single point of a slab in our DFT code, 3 runs (32 to 68 atoms): 29 to 88 s each on 16 vCPUs (AMD EPYC)."]}